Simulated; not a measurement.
{"series": "Wet etching of SiH₂(SiH₃)–SiH₃ by OH⁻", "what_changes": "the number of explicit waters", "about": "These values are gathered from the members' own records, and the series may have further members that aren't given here. A pair of members is compared in the methods that have both. The methods disagree on it if two put it in opposite orders, each by more than any stated margin, and it's otherwise too close to tell if one is within that margin. Signs are counted likewise. A percentage is null where the mean size is within the margin. Agreement between methods doesn't show that they're right.", "quantities": [{"quantity": "the free-energy barrier at 25 °C, in kJ/mol, as the largest rise from the separate reactants, their complex or an intermediate", "methods_and_checks": ["Each cluster is a free molecule, whose name gives the bond that breaks after a dash, or as atoms 1 and 2 of its SMILES, and one step's rate isn't a film's etch rate. The functionals' values are def2-TZVPD single points by PySCF 2.15.1, in SMD water unless another continuum is named, on B3LYP-D4's structures, which a learned potential proposed, and with B3LYP-D4's vibrations. Any CCSD(T) is Psi4 1.11's DLPNO, with MP2's correction to the basis limit and ωB97M-V's solvation. The separate reactants are the cluster alone, and the etchant with its waters, each at 1 mol/L but for water, which is pure. Every method's barrier is along the path whose top is the lowest found by ωB97M-V, though it may start from a minimum beside that path, and every method's highest free energy is on that same path, which needn't be the lowest by the other methods. These calculations missed their check against measurements. ωB97M-V's barriers are 13 kJ/mol (17%) off on average for molecules in water, and order 49 of 53 clearly different pairs rightly, but its differences are about as far off as the measured ones are large. Against films' etch rates it's 27 kJ/mol (30%) off for Si, Ge and their compounds, and 44 (54%) too low for metals' oxides. It orders only 24 of 35 clear pairs of films rightly, and wrongly makes nitride faster than silica in dilute HF, and Ge slower than Si in H₂O₂.", {"for": ["no further water molecules", "1 further water molecule"], "about": "The continuum alone hydrates a small ion too weakly, so with few waters the separate reactants lie too high, by tens of kJ/mol where there are none, and the levels above them are too low. The barrier can still be much higher, with so little water to carry a proton or hydrate the group that leaves."}, "Water's own path also runs in such a bath, so a barrier above water's doesn't mean that this etchant slows the step."], "members": [{"member": "no further water molecules", "note": "Associative.", "ωB97M-V": 28.3, "PBE0-D3(BJ)": 32.3, "r²SCAN-D4": 25.9, "LC-ωPBE-D3(BJ)": 33.7, "CCSD(T)": 31.6, "ωB97M-V in C-PCM": 22.6}, {"member": "1 further water molecule", "note": "Associative. Its record lists a doubt.", "ωB97M-V": 32.7, "PBE0-D3(BJ)": 37.2, "r²SCAN-D4": 32.4, "LC-ωPBE-D3(BJ)": 38.7, "CCSD(T)": 38.5, "ωB97M-V in C-PCM": 31.0}, {"member": "2 further water molecules", "note": "Associative.", "ωB97M-V": 38.4, "PBE0-D3(BJ)": 42.7, "r²SCAN-D4": 41.1, "LC-ωPBE-D3(BJ)": 54.4, "CCSD(T)": 43.8, "ωB97M-V in C-PCM": 37.8}, {"member": "3 further water molecules", "note": "Associative.", "ωB97M-V": 54.0, "PBE0-D3(BJ)": 58.5, "r²SCAN-D4": 56.4, "LC-ωPBE-D3(BJ)": 72.1, "CCSD(T)": 60.1, "ωB97M-V in C-PCM": 46.0}, {"member": "4 further water molecules", "note": "Associative.", "ωB97M-V": 54.4, "PBE0-D3(BJ)": 65.5, "r²SCAN-D4": 67.5, "LC-ωPBE-D3(BJ)": 76.5, "CCSD(T)": 67.0, "ωB97M-V in C-PCM": 49.4}, {"member": "6 further water molecules", "note": "Associative.", "ωB97M-V": 62.3, "PBE0-D3(BJ)": 64.5, "r²SCAN-D4": 65.9, "LC-ωPBE-D3(BJ)": 82.9, "ωB97M-V in C-PCM": 58.6}], "agreement": {"margin": 4.0, "all methods": {"on_each_member's_sign": {"agree": 6, "disagree": 0}, "on_each_pair's_order": {"agree": 13, "disagree": 0, "too_close_to_tell": 2}}, "PBE0-D3(BJ) against ωB97M-V": {"on_each_member's_sign": {"agree": 6, "disagree": 0}, "on_each_pair's_order": {"agree": 13, "disagree": 0, "too_close_to_tell": 2}, "mean_difference": 5.1, "mean_absolute_difference_as_percent_of_the_mean_size": 11.3, "mean_absolute_difference_in_changes_between_members_as_percent_of_their_mean_size": 18.4}, "r²SCAN-D4 against ωB97M-V": {"on_each_member's_sign": {"agree": 6, "disagree": 0}, "on_each_pair's_order": {"agree": 13, "disagree": 0, "too_close_to_tell": 2}, "mean_difference": 3.18, "mean_absolute_difference_as_percent_of_the_mean_size": 9.1, "mean_absolute_difference_in_changes_between_members_as_percent_of_their_mean_size": 35.7}, "LC-ωPBE-D3(BJ) against ωB97M-V": {"on_each_member's_sign": {"agree": 6, "disagree": 0}, "on_each_pair's_order": {"agree": 14, "disagree": 0, "too_close_to_tell": 1}, "mean_difference": 14.7, "mean_absolute_difference_as_percent_of_the_mean_size": 32.7, "mean_absolute_difference_in_changes_between_members_as_percent_of_their_mean_size": 51.6}, "ωB97M-V in C-PCM against ωB97M-V": {"on_each_member's_sign": {"agree": 6, "disagree": 0}, "on_each_pair's_order": {"agree": 14, "disagree": 0, "too_close_to_tell": 1}, "mean_difference": -4.12, "mean_absolute_difference_as_percent_of_the_mean_size": 9.1, "mean_absolute_difference_in_changes_between_members_as_percent_of_their_mean_size": 20.1}, "CCSD(T) against ωB97M-V": {"on_each_member's_sign": {"agree": 5, "disagree": 0}, "on_each_pair's_order": {"agree": 9, "disagree": 0, "too_close_to_tell": 1}, "mean_difference": 6.64, "mean_absolute_difference_as_percent_of_the_mean_size": 16.0, "mean_absolute_difference_in_changes_between_members_as_percent_of_their_mean_size": 26.3}}}, {"quantity": "the path's highest free energy above the separate reactants at 25 °C, in kJ/mol", "methods_and_checks": ["Each cluster is a free molecule, whose name gives the bond that breaks after a dash, or as atoms 1 and 2 of its SMILES, and one step's rate isn't a film's etch rate. The functionals' values are def2-TZVPD single points by PySCF 2.15.1, in SMD water unless another continuum is named, on B3LYP-D4's structures, which a learned potential proposed, and with B3LYP-D4's vibrations. Any CCSD(T) is Psi4 1.11's DLPNO, with MP2's correction to the basis limit and ωB97M-V's solvation. The separate reactants are the cluster alone, and the etchant with its waters, each at 1 mol/L but for water, which is pure. Every method's barrier is along the path whose top is the lowest found by ωB97M-V, though it may start from a minimum beside that path, and every method's highest free energy is on that same path, which needn't be the lowest by the other methods. These calculations missed their check against measurements. ωB97M-V's barriers are 13 kJ/mol (17%) off on average for molecules in water, and order 49 of 53 clearly different pairs rightly, but its differences are about as far off as the measured ones are large. Against films' etch rates it's 27 kJ/mol (30%) off for Si, Ge and their compounds, and 44 (54%) too low for metals' oxides. It orders only 24 of 35 clear pairs of films rightly, and wrongly makes nitride faster than silica in dilute HF, and Ge slower than Si in H₂O₂.", {"for": ["no further water molecules", "1 further water molecule"], "about": "The continuum alone hydrates a small ion too weakly, so with few waters the separate reactants lie too high, by tens of kJ/mol where there are none, and the levels above them are too low. The barrier can still be much higher, with so little water to carry a proton or hydrate the group that leaves."}, "Water's own path also runs in such a bath, so a barrier above water's doesn't mean that this etchant slows the step."], "members": [{"member": "no further water molecules", "ωB97M-V": 28.3, "PBE0-D3(BJ)": 32.3, "r²SCAN-D4": 25.9, "LC-ωPBE-D3(BJ)": 33.7, "CCSD(T)": 31.6, "ωB97M-V in C-PCM": 22.6}, {"member": "1 further water molecule", "ωB97M-V": 32.7, "PBE0-D3(BJ)": 37.2, "r²SCAN-D4": 32.4, "LC-ωPBE-D3(BJ)": 38.7, "CCSD(T)": 38.5, "ωB97M-V in C-PCM": 31.0}, {"member": "2 further water molecules", "ωB97M-V": 38.4, "PBE0-D3(BJ)": 42.7, "r²SCAN-D4": 41.1, "LC-ωPBE-D3(BJ)": 54.4, "CCSD(T)": 43.8, "ωB97M-V in C-PCM": 37.8}, {"member": "3 further water molecules", "ωB97M-V": 54.0, "PBE0-D3(BJ)": 58.5, "r²SCAN-D4": 56.4, "LC-ωPBE-D3(BJ)": 72.1, "CCSD(T)": 60.1, "ωB97M-V in C-PCM": 46.0}, {"member": "4 further water molecules", "ωB97M-V": 54.4, "PBE0-D3(BJ)": 65.5, "r²SCAN-D4": 67.5, "LC-ωPBE-D3(BJ)": 76.5, "CCSD(T)": 67.0, "ωB97M-V in C-PCM": 49.4}, {"member": "6 further water molecules", "ωB97M-V": 62.3, "PBE0-D3(BJ)": 64.5, "r²SCAN-D4": 65.9, "LC-ωPBE-D3(BJ)": 82.9, "ωB97M-V in C-PCM": 58.6}], "agreement": {"margin": 4.0, "all methods": {"on_each_member's_sign": {"agree": 6, "disagree": 0}, "on_each_pair's_order": {"agree": 13, "disagree": 0, "too_close_to_tell": 2}}, "PBE0-D3(BJ) against ωB97M-V": {"on_each_member's_sign": {"agree": 6, "disagree": 0}, "on_each_pair's_order": {"agree": 13, "disagree": 0, "too_close_to_tell": 2}, "mean_difference": 5.1, "mean_absolute_difference_as_percent_of_the_mean_size": 11.3, "mean_absolute_difference_in_changes_between_members_as_percent_of_their_mean_size": 18.4}, "r²SCAN-D4 against ωB97M-V": {"on_each_member's_sign": {"agree": 6, "disagree": 0}, "on_each_pair's_order": {"agree": 13, "disagree": 0, "too_close_to_tell": 2}, "mean_difference": 3.18, "mean_absolute_difference_as_percent_of_the_mean_size": 9.1, "mean_absolute_difference_in_changes_between_members_as_percent_of_their_mean_size": 35.7}, "LC-ωPBE-D3(BJ) against ωB97M-V": {"on_each_member's_sign": {"agree": 6, "disagree": 0}, "on_each_pair's_order": {"agree": 14, "disagree": 0, "too_close_to_tell": 1}, "mean_difference": 14.7, "mean_absolute_difference_as_percent_of_the_mean_size": 32.7, "mean_absolute_difference_in_changes_between_members_as_percent_of_their_mean_size": 51.6}, "ωB97M-V in C-PCM against ωB97M-V": {"on_each_member's_sign": {"agree": 6, "disagree": 0}, "on_each_pair's_order": {"agree": 14, "disagree": 0, "too_close_to_tell": 1}, "mean_difference": -4.12, "mean_absolute_difference_as_percent_of_the_mean_size": 9.1, "mean_absolute_difference_in_changes_between_members_as_percent_of_their_mean_size": 20.1}, "CCSD(T) against ωB97M-V": {"on_each_member's_sign": {"agree": 5, "disagree": 0}, "on_each_pair's_order": {"agree": 9, "disagree": 0, "too_close_to_tell": 1}, "mean_difference": 6.64, "mean_absolute_difference_as_percent_of_the_mean_size": 16.0, "mean_absolute_difference_in_changes_between_members_as_percent_of_their_mean_size": 26.3}}}]}